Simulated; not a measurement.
{"material": "Pbca ZnSb(100) on P4mm PbTiO₃(100)", "family": "junctions of semiconductors and insulators", "design": {"substrate": "PbTiO3", "film": "ZnSb", "fit": 1}, "method": "One abrupt interface between two stoichiometric slabs in vacuum, at 0 K, with the film strained to the substrate. Indices are on the axes of each space group's standard setting. Each crystal was relaxed beforehand in r²SCAN+rVV10 in VASP. The learned potential PET-MAD ranked its faces and endings, and with D3 chose the arrangement, and but for magnetic metals and some other magnets set the film's thinning and inner displacements and each slab's far face, which DFT holds as they are. r²SCAN+rVV10 in our DFT code (PAW, 480 eV, dipole correction) relaxed up to 6 Å on each side of the interface, and the same atoms of each slab alone, for up to three pairs of endings. The values are those of the pair with the highest work of separation less the cost of its two cuts, which is the potential's less what the bare slabs gain in DFT. Band edges are those of the unstrained bulk crystals in HSE06, plus any spin–orbit shift, lined up by the atoms' potentials in each slab's middle, and followed to the interface along any field there. The spin–orbit shifts of PbTiO₃ are HSE06's own, on that build. They're how far the whole zone's edges move, against the mean potential, when the coupling is turned on. The spin–orbit shifts of ZnSb are from r²SCAN in VASP.", "check_against_measurements": {"summary": "The valence offsets were compared with published measurements on 103 pairs, whatever face was measured, and the conduction offsets on 40, many of them derived from measured gaps. They were 0.91 and 0.93 eV off (root mean square). Half of the valence offsets were within 0.38 eV, but 19 missed by over 1 eV, and the worst by 3.9 eV. Sorted afterwards, those with a face that is said to be made neutral by a partly filled plane, or with a warning of a field, did no better than predicting no change, and those with a gap of over 6 eV were about 1.2 eV off. The work and the dipole are unchecked. About a fifth of the library was added after this comparison: most of its magnets, ordered alloys and semimetals, every crystal of over 24 atoms, and those with Pr, Nd or a noble gas.", "properties": {"valence offset": {"bar": "missed, with a mean error in a change of 0.92 eV, against a bar of 0.35 and 1.76 for predicting no change", "least_change_taken_as_resolved": "0.95 eV"}, "conduction offset": {"bar": "missed, with a mean error in a change of 0.70 eV, against a bar of 0.35 and 1.42 for predicting no change", "least_change_taken_as_resolved": "0.95 eV"}}}, "warnings": ["Nothing tests how far the two crystals would react in time, or whether this interface could be grown. Other faces, endings or oxygen contents can give very different values."], "caution": "Some of these results are doubtful; see the notes after them.", "substrate": {"formula": "PbTiO3", "space_group": "P4mm", "lattice_lengths_A": [3.895, 3.895, 4.133], "face": "(100)", "cells_in_the_ending": 1, "outer_planes_before_relaxing": "TiO₂, PbO at 1.9 Å", "on_the_relaxed_bare_face": "each element's outermost atom lies at a depth of 0.0 Å for O, 0.2 Å for Ti and 1.7 Å for Pb", "hse06_gap_eV": 2.84, "r2scan_rvv10_gap_without_spin_orbit_coupling_eV": 2.0, "spin_orbit_coupling_included": true, "bare_ionisation_energy_eV": 6.19, "bare_electron_affinity_eV": 3.35}, "film": {"formula": "ZnSb", "space_group": "Pbca", "lattice_lengths_A": [6.194, 7.691, 8.097], "face": "(100)", "cells_in_the_ending": 1, "outer_planes_before_relaxing": "Sb₂, Zn₂ at 0.6 Å, Zn₂ at 1.1 Å, Sb₂ at 1.8 Å", "on_the_relaxed_bare_face": "each element's outermost atom lies at a depth of 0.0 Å for Sb and 1.3 Å for Zn", "note": "The lattice lengths are the unstrained crystal's, and the bare levels the strained film's.", "hse06_gap_eV": 0.57, "r2scan_rvv10_gap_without_spin_orbit_coupling_eV": 0.43, "spin_orbit_coupling_included": true, "bare_ionisation_energy_eV": 4.73, "bare_electron_affinity_eV": 4.15}, "fit": "1 cell of ZnSb(100) on 4 of PbTiO₃(100), with [010] along [010], in 64.4 Å² and 164 atoms; the film is strained by +2.1% and +1.3% in the plane and −1.0% along its normal", "values": {"valence_offset_eV": 0.88, "conduction_offset_eV": -1.39, "work_of_separation_J_per_m2": 0.37, "shortest_distance_across_A": 2.99, "interface_dipole_eV": -0.58, "alignment": "straddling (type I), with the lower conduction edge in ZnSb and the higher valence edge in ZnSb"}, "standard_errors": {}, "definitions": {"valence_offset_eV": "The film's valence edge less the substrate's.", "conduction_offset_eV": "The film's conduction edge less the substrate's.", "work_of_separation_J_per_m2": "The energy to part the interface into two relaxed slabs, with the film still strained.", "shortest_distance_across_A": "The shortest distance between an atom of the substrate and one of the film.", "interface_dipole_eV": "How far joining raises the film's levels against the substrate's, from where a common vacuum level puts them."}, "search": ["the learned potential PET-MAD, with D3's dispersion, relaxed 32 placings of 2 pairs of endings, and has a work of separation of 0.38 J/m² for this one", "PbTiO₃ ends, before relaxing and in one cell of its face, in TiO₂, PbO at 1.9 Å", "ZnSb ends, before relaxing and in one cell of its face, in Sb₂, Zn₂ at 0.6 Å, Zn₂ at 1.1 Å, Sb₂ at 1.8 Å"], "other_endings": ["in the same DFT with PbTiO₃ ending in PbO, TiO₂ at 1.9 Å, which ranks 0.12 J/m² behind: valence offset +0.56 eV, conduction offset −1.70 eV, dipole +0.13 eV and work of separation 0.26 J/m², with a bare ionisation energy of 5.16 eV for PbTiO₃ and Sb–O nearest across (its joined cell's furthest atom, of Zn, moved 0.69 Å)"], "bonding": "shortest distance across 2.99 Å (Sb–Ti, the film's atom first); contacts within 1.17 times their covalent radii and 0.7 Å of both atoms' shortest: Sb–Ti 3.1 per nm² at 2.99 Å", "structure": {"cell_A": [[7.791, 0.0, 0.0], [0.0, 8.266, 0.0], [0.0, 0.0, 57.6]], "symbols": "Pb O Ti O O Pb O Ti O O Pb O Ti O O Pb O Ti O O Pb O Ti O O Pb O Ti O O Pb O Ti O O Pb O Ti O O Pb O Ti O O Pb O Ti O O Pb O Ti O O Pb O Ti O O Pb O Ti O O Pb O Ti O O Pb O Ti O O Pb O Ti O O Pb O Ti O O Pb O Ti O O Pb O Ti O O Pb O Ti O O Sb Sb Zn Zn Zn Zn Sb Sb Sb Sb Zn Zn Zn Zn Sb Sb Sb Sb Zn Zn Zn Zn Sb Sb Sb Sb Zn Zn Zn Zn Sb Sb Sb Sb Zn Zn Zn Zn Sb Sb Sb Sb Zn Zn Zn Zn Sb Sb Sb Sb Zn Zn Zn Zn Sb Sb Sb Sb Zn Zn Zn Zn Sb Sb", "substrate_atoms": 100, "positions_from_the_learned_potential_A": [[0.01, 8.09, 6.85], [1.95, 2.58, 6.84], [1.95, 2.21, 8.69], [1.94, 0.44, 8.7], [7.79, 2.58, 8.72], [0.01, 8.25, 10.71], [1.94, 2.56, 10.69], [1.95, 2.23, 12.62], [1.95, 0.44, 12.62], [0.0, 2.54, 12.62], [0.0, 0.02, 14.57], [1.95, 2.54, 14.57], [1.95, 2.23, 16.52], [1.95, 0.44, 16.52], [0.0, 2.54, 16.52], [0.0, 0.02, 18.47], [1.95, 2.54, 18.47], [1.96, 2.21, 20.41], [1.94, 0.45, 20.38], [0.01, 2.56, 20.38], [7.73, 0.05, 22.43], [1.92, 2.5, 22.38], [1.91, 2.16, 24.25], [1.95, 0.41, 24.32], [0.02, 2.48, 24.39], [0.01, 3.96, 6.85], [1.95, 6.71, 6.84], [1.95, 6.35, 8.69], [1.94, 4.57, 8.7], [7.79, 6.71, 8.72], [0.01, 4.12, 10.71], [1.94, 6.69, 10.69], [1.95, 6.36, 12.62], [1.95, 4.58, 12.62], [0.0, 6.68, 12.62], [0.0, 4.15, 14.57], [1.95, 6.68, 14.57], [1.95, 6.36, 16.52], [1.95, 4.58, 16.52], [0.0, 6.68, 16.52], [0.0, 4.15, 18.47], [1.95, 6.68, 18.47], [1.96, 6.37, 20.38], [1.94, 4.6, 20.42], [7.78, 6.69, 20.38], [0.07, 4.18, 22.44], [1.87, 6.67, 22.33], [1.94, 6.4, 24.14], [1.96, 4.63, 24.21], [7.77, 6.62, 24.39], [3.9, 8.09, 6.85], [5.84, 2.58, 6.84], [5.85, 2.21, 8.69], [5.84, 0.44, 8.7], [3.89, 2.58, 8.72], [3.9, 8.25, 10.71], [5.84, 2.56, 10.69], [5.84, 2.23, 12.62], [5.84, 0.44, 12.62], [3.9, 2.54, 12.62], [3.9, 0.02, 14.57], [5.84, 2.54, 14.57], [5.84, 2.23, 16.52], [5.84, 0.44, 16.52], [3.9, 2.54, 16.52], [3.9, 0.02, 18.47], [5.84, 2.54, 18.47], [5.84, 2.24, 20.38], [5.85, 0.47, 20.42], [3.9, 2.54, 20.4], [3.96, 0.08, 22.57], [5.91, 2.53, 22.34], [5.86, 2.27, 24.14], [5.83, 0.49, 24.21], [3.93, 2.49, 24.25], [3.9, 3.96, 6.85], [5.84, 6.71, 6.84], [5.85, 6.35, 8.69], [5.84, 4.57, 8.7], [3.89, 6.71, 8.72], [3.9, 4.12, 10.71], [5.84, 6.69, 10.69], [5.84, 6.36, 12.62], [5.84, 4.58, 12.62], [3.9, 6.68, 12.62], [3.9, 4.15, 14.57], [5.84, 6.68, 14.57], [5.84, 6.36, 16.52], [5.84, 4.58, 16.52], [3.9, 6.68, 16.52], [3.9, 4.15, 18.47], [5.84, 6.68, 18.47], [5.84, 6.34, 20.41], [5.85, 4.58, 20.38], [3.89, 6.67, 20.4], [3.84, 4.22, 22.58], [5.88, 6.63, 22.38], [5.89, 6.3, 24.26], [5.84, 4.54, 24.32], [3.86, 6.62, 24.24], [6.5, 2.89, 50.76], [1.28, 7.02, 50.76], [2.88, 0.31, 49.46], [4.9, 4.44, 49.46], [0.73, 3.24, 49.13], [7.05, 7.37, 49.12], [5.3, 1.14, 48.85], [2.48, 5.28, 48.85], [6.49, 5.29, 47.43], [1.29, 1.16, 47.43], [2.74, 7.17, 46.76], [5.03, 3.04, 46.76], [1.13, 5.08, 46.33], [6.65, 0.95, 46.33], [5.19, 7.06, 45.69], [2.59, 2.93, 45.68], [6.49, 2.93, 44.35], [1.3, 7.06, 44.35], [2.75, 0.98, 43.72], [5.03, 5.11, 43.72], [1.14, 3.08, 43.25], [6.65, 7.21, 43.25], [5.19, 1.13, 42.62], [2.6, 5.27, 42.62], [6.48, 5.26, 41.29], [1.29, 1.13, 41.28], [2.75, 7.21, 40.65], [5.03, 3.08, 40.65], [1.13, 5.11, 40.19], [6.65, 0.98, 40.18], [5.19, 7.06, 39.55], [2.59, 2.93, 39.55], [6.49, 2.93, 38.22], [1.3, 7.06, 38.22], [2.75, 0.98, 37.59], [5.03, 5.11, 37.59], [1.14, 3.08, 37.11], [6.65, 7.21, 37.12], [5.19, 1.13, 36.49], [2.6, 5.27, 36.49], [6.48, 5.26, 35.15], [1.29, 1.13, 35.15], [2.75, 7.21, 34.52], [5.03, 3.08, 34.52], [1.13, 5.11, 34.05], [6.65, 0.98, 34.05], [5.19, 7.06, 33.42], [2.59, 2.93, 33.42], [6.51, 2.94, 32.13], [1.28, 7.07, 32.13], [2.77, 0.94, 31.47], [5.02, 5.08, 31.47], [1.16, 3.04, 31.02], [6.63, 7.18, 31.03], [5.18, 1.21, 30.37], [2.6, 5.33, 30.37], [6.33, 5.28, 28.96], [1.46, 1.14, 28.96], [3.15, 7.35, 28.63], [4.63, 3.22, 28.62], [0.94, 4.49, 28.41], [6.84, 0.34, 28.41], [5.26, 7.11, 27.07], [2.51, 2.97, 27.07]], "relaxed_positions_A": [[0.01, 8.09, 6.85], [1.95, 2.58, 6.84], [1.95, 2.21, 8.69], [1.94, 0.44, 8.7], [7.79, 2.58, 8.72], [0.01, 8.25, 10.71], [1.94, 2.56, 10.69], [1.95, 2.23, 12.62], [1.95, 0.44, 12.62], [0.0, 2.54, 12.62], [0.0, 0.02, 14.57], [1.95, 2.54, 14.57], [1.95, 2.23, 16.52], [1.95, 0.44, 16.52], [0.0, 2.54, 16.52], [0.0, 0.02, 18.47], [1.95, 2.54, 18.47], [1.96, 2.22, 20.39], [1.93, 0.45, 20.4], [0.01, 2.55, 20.4], [7.75, 0.05, 22.4], [1.91, 2.51, 22.38], [1.89, 2.18, 24.23], [1.96, 0.42, 24.31], [0.01, 2.49, 24.42], [0.01, 3.96, 6.85], [1.95, 6.71, 6.84], [1.95, 6.35, 8.69], [1.94, 4.57, 8.7], [7.79, 6.71, 8.72], [0.01, 4.12, 10.71], [1.94, 6.69, 10.69], [1.95, 6.36, 12.62], [1.95, 4.58, 12.62], [0.0, 6.68, 12.62], [0.0, 4.15, 14.57], [1.95, 6.68, 14.57], [1.95, 6.36, 16.52], [1.95, 4.58, 16.52], [0.0, 6.68, 16.52], [0.0, 4.15, 18.47], [1.95, 6.68, 18.47], [1.96, 6.36, 20.38], [1.93, 4.59, 20.42], [7.78, 6.69, 20.4], [0.05, 4.19, 22.41], [1.87, 6.65, 22.35], [1.93, 6.39, 24.16], [1.96, 4.62, 24.24], [7.78, 6.63, 24.42], [3.9, 8.09, 6.85], [5.84, 2.58, 6.84], [5.85, 2.21, 8.69], [5.84, 0.44, 8.7], [3.89, 2.58, 8.72], [3.9, 8.25, 10.71], [5.84, 2.56, 10.69], [5.84, 2.23, 12.62], [5.84, 0.44, 12.62], [3.9, 2.54, 12.62], [3.9, 0.02, 14.57], [5.84, 2.54, 14.57], [5.84, 2.23, 16.52], [5.84, 0.44, 16.52], [3.9, 2.54, 16.52], [3.9, 0.02, 18.47], [5.84, 2.54, 18.47], [5.83, 2.23, 20.38], [5.86, 0.46, 20.42], [3.9, 2.53, 20.41], [3.93, 0.09, 22.58], [5.92, 2.52, 22.36], [5.86, 2.25, 24.16], [5.83, 0.48, 24.24], [3.93, 2.5, 24.27], [3.9, 3.96, 6.85], [5.84, 6.71, 6.84], [5.85, 6.35, 8.69], [5.84, 4.57, 8.7], [3.89, 6.71, 8.72], [3.9, 4.12, 10.71], [5.84, 6.69, 10.69], [5.84, 6.36, 12.62], [5.84, 4.58, 12.62], [3.9, 6.68, 12.62], [3.9, 4.15, 14.57], [5.84, 6.68, 14.57], [5.84, 6.36, 16.52], [5.84, 4.58, 16.52], [3.9, 6.68, 16.52], [3.9, 4.15, 18.47], [5.84, 6.68, 18.47], [5.83, 6.35, 20.39], [5.86, 4.58, 20.4], [3.89, 6.66, 20.42], [3.86, 4.22, 22.59], [5.88, 6.64, 22.38], [5.9, 6.32, 24.23], [5.83, 4.56, 24.31], [3.86, 6.63, 24.27], [6.5, 2.97, 50.73], [1.28, 7.1, 50.74], [2.88, 0.39, 49.43], [4.9, 4.52, 49.43], [0.73, 3.32, 49.1], [7.05, 7.44, 49.09], [5.3, 1.22, 48.82], [2.48, 5.36, 48.82], [6.49, 5.37, 47.41], [1.29, 1.24, 47.41], [2.75, 7.25, 46.74], [5.04, 3.11, 46.73], [1.13, 5.16, 46.31], [6.65, 1.03, 46.3], [5.2, 7.14, 45.66], [2.59, 3.0, 45.66], [6.49, 3.01, 44.32], [1.3, 7.14, 44.33], [2.76, 1.05, 43.7], [5.04, 5.19, 43.7], [1.14, 3.16, 43.22], [6.65, 7.29, 43.22], [5.19, 1.21, 42.59], [2.6, 5.34, 42.6], [6.49, 5.34, 41.26], [1.3, 1.21, 41.26], [2.75, 7.29, 40.63], [5.03, 3.16, 40.63], [1.13, 5.19, 40.16], [6.65, 1.06, 40.16], [5.2, 7.14, 39.53], [2.59, 3.0, 39.52], [6.49, 3.01, 38.19], [1.3, 7.14, 38.19], [2.76, 1.05, 37.56], [5.04, 5.19, 37.56], [1.14, 3.16, 37.09], [6.65, 7.29, 37.09], [5.19, 1.21, 36.46], [2.6, 5.34, 36.46], [6.49, 5.34, 35.13], [1.3, 1.21, 35.12], [2.75, 7.29, 34.49], [5.03, 3.16, 34.49], [1.13, 5.19, 34.03], [6.65, 1.06, 34.02], [5.2, 7.14, 33.39], [2.59, 3.0, 33.39], [6.51, 3.01, 32.08], [1.27, 7.15, 32.09], [2.73, 1.03, 31.42], [5.06, 5.16, 31.42], [1.16, 3.1, 30.95], [6.63, 7.24, 30.96], [5.18, 1.26, 30.36], [2.6, 5.39, 30.36], [6.34, 5.37, 28.9], [1.44, 1.24, 28.89], [3.12, 7.41, 28.56], [4.66, 3.28, 28.56], [0.98, 4.65, 28.3], [6.8, 0.52, 28.3], [5.24, 7.2, 27.01], [2.54, 3.07, 27.01]], "largest_force_eV_per_A": 0.045}, "notes_on_the_results": {"warnings": ["The comparison with measurements had no search of the whole zone, and took every spin–orbit shift from r²SCAN, so it doesn't test how the edges of PbTiO₃ and ZnSb are found here."]}, "run_times": ["structure search with the learned potential PET-MAD and D3 (164 atoms): 351 s on 16 vCPUs (Intel Xeon).", "r²SCAN+rVV10 potentials and edges of a bulk crystal in our DFT code, 2 runs (5 to 16 atoms): 4 to 7 s each on 16 vCPUs (AMD EPYC).", "HSE06 band edges of a bulk crystal in our DFT code, 2 runs (5 to 16 atoms): 10 to 23 s each on 16 vCPUs (AMD EPYC).", "r²SCAN+rVV10 relaxation of a slab in our DFT code, 5 runs (64 to 164 atoms): 97 to 895 s each on 16 vCPUs (Intel Xeon).", "r²SCAN+rVV10 single point of a slab in our DFT code, 5 runs (64 to 164 atoms): 94 to 777 s each on 16 vCPUs (AMD EPYC, Intel Xeon).", "HSE06 band edges of PbTiO₃, at listed points and over the zone, in our DFT code (5 atoms): 12 s on 16 vCPUs (AMD EPYC).", "HSE06 band edges of PbTiO₃ over the zone, without and with spin–orbit coupling, each started from r²SCAN, in our DFT code (5 atoms): 39 s on 16 vCPUs (Intel Xeon).", "HSE06 band edges of ZnSb, at listed points and over the zone, in our DFT code (16 atoms): 21 s on 16 vCPUs (AMD EPYC)."]}